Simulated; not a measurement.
{"property": "ideal tensile strength", "host": "Mo", "host_structure": "bcc", "load": "tension along [1 0 0]", "guest": "Cd on 1 of 16 Mo sites", "cell": "Mo15Cd", "series": ["The ideal strength of bcc Mo in tension along [1 0 0], with a guest on 1 of 16 Mo sites", "The ideal strength of bcc Mo in tension along [1 0 0], by its share of Cd on Mo sites"], "definition": "The crystal is stretched along [1 0 0], which is z, with its atoms and the other five stresses relaxed. The x axis is along [0 1 0]. The guests form an ordered, neutral superlattice, whether or not so much would dissolve. Its planes of guests can set the peak, so a random solution's strength may be quite different. The ideal strength is the first peak of the true stress against the engineering strain, along a path that keeps the cell's periodicity and the symmetry that the load leaves. It is an upper bound for a crystal with no defects, and real ones usually fail far below it.", "method": "r²SCAN, PBEsol and RPBE each relaxed the crystal and followed its own path, in VASP 6.6.1 (a patched build), in a cell of 16 atoms with 432 k-points and Methfessel–Paxton smearing of 0.2 eV. All values are from plane waves to 600 eV and the PAW datasets Mo_sv_GW and Cd_GW. Stresses were corrected for the basis's Pulay stress. An optimiser of ours relaxed whatever the load's symmetry leaves free, until what was left should change the stress by about 1% or 0.02 GPa, though a point, even the peak, can be some 6% high where the crystal is about to give way. The highest point was then nudged, within that symmetry, and relaxed again more tightly. A fall of under 2% or 0.12 GPa isn't counted as a peak. The peak is the highest calculated point, so its strain can be off by half a step, and its stress can be about 2% low. The runs had no spin, and at the highest stress a start from parallel moments found no lower state. With no load, the cell was also relaxed from a shake, which found nothing over 0.015 eV lower. The pure host's path, on its own usual k-mesh, was tested near its highest stress, and further back if it was unstable there. The test took the phonons by finite displacements (Phonopy), at the 32 wavevectors of a supercell of 32 atoms with 216 k-points, and long waves in every direction from the elastic constants under that stress. It misses instabilities at other wavevectors, and any that has healed by that strain. Wavevectors are in the conventional cell's reciprocal vectors. There is no spin–orbit coupling, zero-point motion or temperature.", "known_errors": "Values of this sort haven't been checked against measurements. In a sample of cases, a finer k-mesh with less smearing moved most peaks by under 1%, but several metals' by up to 7%. Where a curve pauses, the mesh can also decide whether that pause counts as the first peak, and so change the value severalfold. Single points in a second code, our DFT code, on the same structures gave most peak stresses within 2%, and all over 1 GPa within 6%. A metal's first slope is less certain than its peak. In tests of a metal with a guest, the finer mesh moved changes from the pure host of under 20% by up to 2 percentage points, so a smaller change means little.", "peak_stress_GPa": {"r2SCAN": 23.2, "PBEsol": 22.1, "RPBE": 19.9}, "agreement": "The methods span 3.3 GPa, or 15% of their mean size.", "strain_at_the_peak_percent": {"r2SCAN": 12.5, "PBEsol": 11.2, "RPBE": 11.7}, "how_the_path_ends": {"r2SCAN, PBEsol and RPBE": "The stress passes through a smooth peak."}, "earlier_instability": "Whether a distortion that the path forbids sets in earlier wasn't tested. In r²SCAN, in the pure host, no tested phonon or long wave is clearly unstable at a strain of 12.5%, where the stress is 100% of its highest.", "pure_host_peak_stress_on_the_same_k_points_GPa": {"r2SCAN": 31.6, "PBEsol": 30.1, "RPBE": 27.4}, "change_from_the_pure_host_percent": {"r2SCAN": -26.4, "PBEsol": -26.7, "RPBE": -27.2}, "agreement_on_the_change": "The methods agree on the sign. They span 0.8 percentage points, or 3% of their mean size.", "unstrained_crystal": {"space_group": "Pm-3m (221)", "conventional_cell_to_which_the_indices_refer_as_a_mean_over_the_supercell": {"r2SCAN": {"a_ang": 3.166}, "PBEsol": {"a_ang": 3.144}, "RPBE": {"a_ang": 3.192}}, "volume_that_the_guest_adds_good_to_about_1_r2SCAN_ang3": 3.5, "structure_r2SCAN": {"cell_ang": [[0.0, 6.332, 0.0], [6.332, 0.0, 0.0], [0.0, 0.0, -6.332]], "atoms_ang": ["Mo 1.616 4.715 -4.715", "Mo 4.715 1.616 -4.715", "Mo 0.000 0.000 -3.166", "Mo 1.616 1.616 -1.616", "Mo 3.166 0.000 0.000", "Mo 0.000 3.166 0.000", "Mo 1.616 1.616 -4.715", "Mo 3.166 3.166 -3.166", "Mo 4.715 1.616 -1.616", "Mo 1.616 4.715 -1.616", "Mo 3.166 3.166 0.000", "Mo 4.715 4.715 -4.715", "Mo 0.000 3.166 -3.166", "Mo 3.166 0.000 -3.166", "Mo 4.715 4.715 -1.616", "Cd 0.000 0.000 0.000"]}}, "path_r2SCAN": {"columns": ["strain_percent", "stress_GPa", "energy_meV_per_atom", "volume_change_percent", "strain_along_x_percent", "strain_along_y_percent", "the_Mo–Mo_bond_that_stretches_most_ang"], "rows": ["0.0 | 0.0 | 0.0 | 0.0 | 0.0 | 0.0 | 3.232", "1.0 | 3.17 | 1.6 | 0.4 | -0.3 | -0.3 | 3.269", "2.5 | 7.57 | 9.5 | 1.0 | -0.7 | -0.7 | 3.325", "5.0 | 13.9 | 35.8 | 2.1 | -1.4 | -1.4 | 3.421", "7.5 | 18.9 | 75.2 | 3.0 | -2.1 | -2.1 | 3.516", "10.0 | 22.4 | 124.0 | 3.8 | -2.9 | -2.9 | 3.612", "11.2 | 23.1 | 150.4 | 4.0 | -3.3 | -3.3 | 3.671", "12.5 | 23.2 | 177.2 | 4.2 | -3.7 | -3.7 | 3.729", "13.8 | 22.7 | 203.5 | 4.3 | -4.2 | -4.2 | 3.789", "15.0 | 22.3 | 228.9 | 4.5 | -4.7 | -4.7 | 3.842"]}, "path_PBEsol_strain_percent_and_stress_GPa": "0.0 0.0; 1.0 3.06; 2.5 7.3; 5.0 13.5; 7.5 18.4; 10.0 21.5; 11.2 22.1; 12.5 22.0; 15.0 20.7", "path_RPBE_strain_percent_and_stress_GPa": "0.0 -0.01; 1.0 2.78; 2.5 6.65; 5.0 12.2; 7.5 16.6; 10.0 19.5; 11.7 19.9; 12.5 19.9; 13.8 19.3; 15.0 18.8", "at_the_highest_stress_r2SCAN": {"space_group": "P4/mmm (123)", "stresses_xx_yy_zz_yz_xz_xy_GPa_tension_positive": [-0.01, -0.01, 23.2, 0.0, 0.0, 0.0], "bonds_in_the_cell_with_their_lengths_unstrained_and_here_ang": ["4 Mo–Mo: 3.23 to 3.73", "2 Mo–Cd: 3.17 to 3.56", "6 Mo–Mo: 3.17 to 3.56", "4 Mo–Mo: 3.10 to 3.39", "8 Mo–Mo: 2.72 to 2.84", "16 Mo–Mo: 2.76 to 2.85", "8 Mo–Cd: 2.80 to 2.86", "4 more sets", "12 Mo–Mo: 3.17 to 3.05", "4 Mo–Cd: 3.17 to 3.05", "8 Mo–Mo: 3.23 to 3.07"], "structure": {"cell_ang": [[0.0, 6.095, 0.0], [6.095, 0.0, 0.0], [0.0, 0.0, -7.123]], "atoms_ang": ["Mo 1.536 4.559 -5.259", "Mo 4.559 1.536 -5.259", "Mo 0.000 0.000 -3.562", "Mo 1.536 1.536 -1.864", "Mo 3.047 0.000 0.000", "Mo 0.000 3.047 0.000", "Mo 1.536 1.536 -5.259", "Mo 3.047 3.047 -3.562", "Mo 4.559 1.536 -1.864", "Mo 1.536 4.559 -1.864", "Mo 3.047 3.047 0.000", "Mo 4.559 4.559 -5.259", "Mo 0.000 3.047 -3.562", "Mo 3.047 0.000 -3.562", "Mo 4.559 4.559 -1.864", "Cd 0.000 0.000 0.000"]}}, "run_times": ["r²SCAN relaxation of the crystal, in VASP, 2 runs (1 atoms): 29 to 178 s each on 16 vCPUs (AMD EPYC).", "r²SCAN relaxations of the crystal with its guest, in VASP (16 atoms): 1,860 s on 32 vCPUs (AMD EPYC).", "r²SCAN relaxations along the path, in VASP, 3 runs (16 atoms): 1,220 to 1,521 s each on 32 vCPUs (AMD EPYC, Intel Xeon).", "r²SCAN relaxations along the path, in VASP, 2 runs (1 atoms): 404 to 839 s each on 16 vCPUs (AMD EPYC).", "r²SCAN phonons and stiffness of the unstrained crystal, in VASP (32 atoms): 2,504 s on 32 vCPUs (Intel Xeon).", "r²SCAN phonons and stiffness of the strained crystal, in VASP (32 atoms): 2,670 s on 32 vCPUs (Intel Xeon).", "r²SCAN single point at the peak, and a trial of moments, in VASP (16 atoms): 1,801 s on 32 vCPUs (AMD EPYC).", "PBEsol relaxation of the crystal, in VASP (16 atoms): 309 s on 32 vCPUs (AMD EPYC).", "PBEsol relaxations along the path, in VASP, 2 runs (16 atoms): 1,243 to 1,293 s each on 32 vCPUs (AMD EPYC).", "PBEsol relaxation of the crystal, in VASP (1 atoms): 20 s on 16 vCPUs (AMD EPYC).", "PBEsol relaxations along the path, in VASP (1 atoms): 135 s on 16 vCPUs (AMD EPYC).", "RPBE relaxation of the crystal, in VASP (16 atoms): 327 s on 32 vCPUs (Intel Xeon).", "RPBE relaxations along the path, in VASP, 2 runs (16 atoms): 1,365 to 1,411 s each on 32 vCPUs (AMD EPYC, Intel Xeon).", "RPBE relaxation of the crystal, in VASP (1 atoms): 20 s on 16 vCPUs (AMD EPYC).", "RPBE relaxations along the path, in VASP (1 atoms): 184 s on 16 vCPUs (AMD EPYC)."]}